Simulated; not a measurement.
{"reaction": "BBr3 + SiCl(CH3)3 → BBr2Cl + SiBr(CH3)3", "what": "Exchange of ligands in the gas: Br on B changes places with Cl on the Si of SiCl(CH3)3.", "about": "One reaction of two uncharged molecules in the gas. The first is a precursor for atomic layer or chemical vapour deposition, a fragment of one or the product of its earlier exchanges, and the other a co-reactant, etchant, by-product or radical that it may meet. Such reactions run where doses overlap, and are only analogues of those on a surface. The reaction was listed by rule, so the same pair may react faster in another way, and its molecules may never have been made. Each is taken as a monomer, though some, such as BH3 and many of Al's, dimerise. Formulas show which atoms are joined, and no multiple bonds.", "method": {"program": "PySCF 2.15.1, in Gaussian basis sets with density fitting. Elements beyond Kr have scalar-relativistic core potentials, and lighter ones no relativity.", "search": "The learned potential OrbMol-v2 searched each molecule's shapes, conformers and spins. It sought the path from random guesses with the bonds half made, and by drawing the free molecules together, and followed each saddle down on both sides. Isomers of one complex are taken to interconvert freely.", "structures": "The lowest few forms of each molecule and the lowest path's saddles were relaxed in ωB97X-D3(BJ), in def2-TZVP with def2-SVP on C and H. So were that path's intermediates, and the reactants' complex and the deepest one where the potential binds them by over 34 kJ/mol, in one whole spin. That functional also gave the harmonic vibrations (by finite differences), the dipoles, the Mayer bond orders and the Hirshfeld charges, whose free atoms are spherical, spin-restricted Hartree–Fock ones.", "energies": "Single points on those structures in def2-TZVPD, with no counterpoise correction. ωB97M-V is the main method, and each molecule has the spin that is lowest in it. Open shells are unrestricted, and so is a singlet saddle, pair's complex or molecule with a partly filled d shell, where ωB97X-D3(BJ) finds that lower. Those states were tested for stability only in that functional, from which the others start. The d⁰ molecules of Cr, Ru and Os were tested too, unless a doubt says otherwise, but are taken as open shells only where all four functionals prefer that by 8 kJ/mol or more, since exact exchange favours it. Other singlet molecules are restricted and untested. r²SCAN has no exact exchange, and usually puts barriers too low. Spin–orbit coupling is left out, but for the levels of free O, OH and halogen atoms, which are from separate first-order PBE0 runs in our DFT code.", "CCSD(T)": "On restricted Hartree–Fock orbitals with a frozen core, in def2-TZVPP, plus MP2's change on going to def2-QZVPP. It isn't extrapolated to a complete basis. Transition metals' outer s and p shells, and the d shells of Ga to Br and In to I, are correlated in these valence bases with no counterpoise correction, which overbinds their saddles and complexes (by up to 26 kJ/mol, or 39%, in a few tests in MP2).", "thermal_terms": "Ideal gases at 1 bar, of rigid rotors with unscaled harmonic vibrations, each in one conformer. The entropy of modes under about 100 cm⁻¹ is damped by Grimme's formula. All the methods share these terms.", "rates": "Transition-state theory from the free reactants over each saddle, with Eckart's tunnelling. That is in series with their meeting, as hard spheres 5 Å across, and with the products' parting, by detailed balance with such a meeting (or for a single product, with its falling apart at kT/h). They're forward rates, in the limit of high pressure, with any complex in a steady state. An error of 10 kJ/mol changes one eightfold at 300 °C. The shared entropies' error can be tenfold too, and isn't in the spread."}, "known_errors": ["Against measurements on small molecules, ωB97M-V missed three of our five marks. Its reaction enthalpies are off by 7 kJ/mol on average (8%) in 27 cases with no transition metal, which passed, and by 20 (24%) in 14 with one, which missed. Its 16 rates of abstraction are off threefold on average, which passed. Its 12 other rates are off twentyfold, and their changes between like cases by 106%, which missed. The worst are its only two of transition metals: Ti(NMe2)4 with NH3 is ten million times too slow, for no known reason, and Fe(CO)4 with H2, which changes spin, 20,000 times too fast. Its 20 activation energies are off by 7 kJ/mol (42%), which missed. In that order CCSD(T), which lacks that Ti case, is off by 6%, 16%, elevenfold, eightfold and 21%. Four more cases have no calculated rate. Nearly all the rates are of silanes and germanes, and none is of Mo, W, Ru, Rh or Ir, nor of an exchange between centres, a silylation, an addition to an oxo or a transfer of O.", "In 47 random cases with a rate, most of them small, a separate search from other random starts gave one over ten times higher in 1 (2%), by 300,000 times, and over ten times lower in 2.", "DFT refines only the potential's lowest saddle for a stage, unless that fails. "], "molecules": {"BBr3": {"spin": "singlet", "reacting_bonds": ["B–Br 1.89 Å, order 1.38"], "charges_e": ["B +0.09"], "dipole_D": 0.0, "symmetry_number": 6}, "SiCl(CH3)3": {"spin": "singlet", "reacting_bonds": ["Si–Cl 2.08 Å, order 1.09"], "charges_e": ["Si +0.39"], "dipole_D": 2.32, "symmetry_number": 3}, "BBr2Cl": {"spin": "singlet", "reacting_bonds": ["B–Cl 1.73 Å, order 1.36"], "charges_e": ["B +0.11"], "dipole_D": 0.04, "symmetry_number": 2}, "SiBr(CH3)3": {"spin": "singlet", "reacting_bonds": ["Si–Br 2.24 Å, order 1.06"], "charges_e": ["Si +0.37"], "dipole_D": 2.55, "symmetry_number": 3}}, "reaction_enthalpy_at_298_K_kJ_mol": {"ωB97M-V": -8.1, "PW6B95-D3(BJ)": -7.4, "PBE0-D3(BJ)": -8.2, "r²SCAN-D4": -7.0, "CCSD(T)": -6.2, "range": "2.0 kJ/mol, of values near zero", "signs": "agree"}, "of_which_zero_point_kJ_mol": 0.6, "reaction_entropy_at_298_K_J_mol_K": 8.8, "ωB97M-V_reaction_free_energy_at_1_bar_kJ_mol": {"100 °C": -11.4, "200 °C": -12.3, "300 °C": -13.2, "400 °C": -14.1}, "paths": [{"whole_spin": "singlet", "tries": 192, "path": "The lowest found. A lower one may exist.", "stages": [{"saddle_between": "the reactants' complex and the products' complex, by descents in DFT", "imaginary_mode_cm-1": "166i", "enthalpy_over_the_free_reactants_at_298_K_kJ_mol": {"ωB97M-V": 95.4, "PW6B95-D3(BJ)": 96.4, "PBE0-D3(BJ)": 90.8, "r²SCAN-D4": 102.4, "range": "11.6 kJ/mol, 12% of their mean size", "signs": "agree"}, "of_which_zero_point_kJ_mol": 3.2, "entropy_at_298_K_J_mol_K": -175.5, "parting": ["B–Br 2.05 Å, order 0.92", "Si–Cl 2.53 Å, order 0.47"], "forming": ["B–Cl 1.89 Å, order 0.91", "Si–Br 2.70 Å, order 0.47"], "charge_on_the_first_reactants_atoms_e": -0.25, "structure_Å": "Br 0.00 0.00 0.00; B 0.26 1.93 0.16; Br -0.74 2.94 -1.33; Br 2.14 2.50 0.22; C -2.49 4.91 2.09; H -1.89 4.78 3.00; H -3.31 4.17 2.11; H -2.95 5.91 2.10; Si -1.48 4.75 0.53; C -2.63 5.33 -0.82; H -2.11 5.48 -1.78; H -3.45 4.60 -0.99; H -3.09 6.28 -0.50; C 0.13 5.65 0.59; H 0.77 5.29 1.40; H -0.11 6.71 0.77; H 0.68 5.57 -0.36; Cl -0.68 2.62 1.65"}]}], "rates": {"°C": [100, 200, 300, 400], "log10_rate_constant_cm3_per_molecule_and_s": {"ωB97M-V": [-29.0, -26.1, -24.2, -22.8], "PW6B95-D3(BJ)": [-29.2, -26.2, -24.3, -22.9], "PBE0-D3(BJ)": [-28.4, -25.6, -23.8, -22.4], "r²SCAN-D4": [-30.0, -26.9, -24.8, -23.3], "range": [1.6, 1.3, 1.0, 0.9]}, "ωB97M-V_log10_chance_per_collision": [-19.4, -16.6, -14.7, -13.3], "ωB97M-V_limited_at_300_°C_by": "a saddle", "ωB97M-V_tunnelling_factor_at_the_highest_saddle": [1.0, 1.0, 1.0, 1.0]}, "run_times": ["search over shapes, conformers and spins, with the learned potential OrbMol-v2, 4 runs (4 to 14 atoms): 12 to 29 s each on 4 vCPUs (AMD EPYC).", "ωB97X-D3(BJ) relaxations and vibrations, and single points in four functionals, in PySCF, 4 runs (4 to 14 atoms): 113 to 279 s each on 8 vCPUs (AMD EPYC, Intel Xeon).", "search for a reaction's path, with the learned potential OrbMol-v2, 2 runs (18 atoms): 529 to 947 s each on 16 vCPUs (AMD EPYC).", "ωB97X-D3(BJ) saddle search and vibrations, and single points in four functionals, in PySCF (18 atoms): 6,512 s on 16 vCPUs (AMD EPYC).", "CCSD(T) in a triple-zeta basis, and MP2 in that and a quadruple-zeta one, in PySCF, 2 runs (4 atoms): 172 to 186 s each on 8 vCPUs (AMD EPYC).", "CCSD(T) in a triple-zeta basis, and MP2 in that and a quadruple-zeta one, in PySCF, 2 runs (14 atoms): 504 to 935 s each on 16 vCPUs (AMD EPYC)."]}